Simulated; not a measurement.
{"material": "Pnnm OsP₂(010) on P6₃/mmc WSe₂(0001)", "family": "junctions of semiconductors and insulators", "design": {"substrate": "WSe2", "film": "OsP2", "fit": 1}, "method": "One abrupt interface between two stoichiometric slabs in vacuum, at 0 K, with the film strained to the substrate. Indices are on the axes of each space group's standard setting. Each crystal was relaxed beforehand in r²SCAN+rVV10 in VASP. The learned potential PET-MAD ranked its faces and endings, and with D3 chose the arrangement, and but for magnetic metals and some other magnets set the film's thinning and inner displacements and each slab's far face, which DFT holds as they are. r²SCAN+rVV10 in our DFT code (PAW, 480 eV, dipole correction) relaxed up to 6 Å on each side of the interface, and the same atoms of each slab alone, for up to three pairs of endings. The values are those of the pair with the highest work of separation less the cost of its two cuts, which is the potential's less what the bare slabs gain in DFT. Band edges are those of the unstrained bulk crystals in HSE06, plus any spin–orbit shift from r²SCAN in VASP, lined up by the atoms' potentials in each slab's middle, and followed to the interface along any field there.", "check_against_measurements": {"summary": "The valence offsets were compared with published measurements on 103 pairs, whatever face was measured, and the conduction offsets on 40, many of them derived from measured gaps. They were 0.91 and 0.93 eV off (root mean square). Half of the valence offsets were within 0.38 eV, but 19 missed by over 1 eV, and the worst by 3.9 eV. Sorted afterwards, those with a face that is said to be made neutral by a partly filled plane, or with a warning of a field, did no better than predicting no change, and those with a gap of over 6 eV were about 1.2 eV off. The work and the dipole are unchecked. About a fifth of the library was added after this comparison: most of its magnets, ordered alloys and semimetals, every crystal of over 24 atoms, and those with Pr, Nd or a noble gas.", "properties": {"valence offset": {"bar": "missed, with a mean error in a change of 0.92 eV, against a bar of 0.35 and 1.76 for predicting no change", "least_change_taken_as_resolved": "0.95 eV"}, "conduction offset": {"bar": "missed, with a mean error in a change of 0.70 eV, against a bar of 0.35 and 1.42 for predicting no change", "least_change_taken_as_resolved": "0.95 eV"}}}, "warnings": ["Nothing tests how far the two crystals would react in time, or whether this interface could be grown. Other faces, endings or oxygen contents can give very different values."], "caution": "Some of these results are doubtful; see the notes after them.", "substrate": {"formula": "WSe2", "space_group": "P6_3/mmc", "lattice_lengths_A": [3.299, 3.299, 13.083], "face": "(0001)", "cells_in_the_ending": 1, "outer_planes_before_relaxing": "Se, W at 1.7 Å", "on_the_relaxed_bare_face": "each element's outermost atom lies at a depth of 0.0 Å for Se and 1.7 Å for W", "hse06_gap_eV": 1.42, "r2scan_rvv10_gap_without_spin_orbit_coupling_eV": 1.12, "spin_orbit_coupling_included": true, "bare_ionisation_energy_eV": 5.12, "bare_electron_affinity_eV": 3.7}, "film": {"formula": "OsP2", "space_group": "Pnnm", "lattice_lengths_A": [5.088, 5.895, 2.931], "face": "(010)", "cells_in_the_ending": 1, "outer_planes_before_relaxing": "P, Os at 0.7 Å, P at 1.5 Å, P at 2.9 Å", "on_the_relaxed_bare_face": "each element's outermost atom lies at a depth of 0.0 Å for P and 1.0 Å for Os", "note": "The lattice lengths are the unstrained crystal's, and the bare levels the strained film's.", "hse06_gap_eV": 1.38, "r2scan_rvv10_gap_without_spin_orbit_coupling_eV": 0.92, "spin_orbit_coupling_included": true, "bare_ionisation_energy_eV": 6.17, "bare_electron_affinity_eV": 4.79}, "fit": "2 cells of OsP₂(010) on 3 of WSe₂(0001), with [101] along [1-100], in 28.3 Å² and 84 atoms; the film is strained by −2.5% and −2.7% in the plane and +0.8% along its normal", "values": {"valence_offset_eV": -0.85, "conduction_offset_eV": -0.88, "work_of_separation_J_per_m2": 0.4, "shortest_distance_across_A": 3.28, "interface_dipole_eV": 0.21, "alignment": "staggered (type II), with the lower conduction edge in OsP₂ and the higher valence edge in WSe₂"}, "standard_errors": {}, "definitions": {"valence_offset_eV": "The film's valence edge less the substrate's.", "conduction_offset_eV": "The film's conduction edge less the substrate's.", "work_of_separation_J_per_m2": "The energy to part the interface into two relaxed slabs, with the film still strained.", "shortest_distance_across_A": "The shortest distance between an atom of the substrate and one of the film.", "interface_dipole_eV": "How far joining raises the film's levels against the substrate's, from where a common vacuum level puts them."}, "search": ["the learned potential PET-MAD, with D3's dispersion, relaxed 32 placings, and has a work of separation of 0.57 J/m² for this one", "WSe₂ ends, before relaxing and in one cell of its face, in Se, W at 1.7 Å", "OsP₂ ends, before relaxing and in one cell of its face, in P, Os at 0.7 Å, P at 1.5 Å, P at 2.9 Å"], "other_endings": [], "bonding": "shortest distance across 3.28 Å (P–Se, the film's atom first); contacts within 1.17 times their covalent radii and 0.7 Å of both atoms' shortest: none", "structure": {"cell_A": [[0.0, 5.715, 0.0], [-4.949, -2.857, 0.0], [0.0, 0.0, 61.44]], "symbols": "Se W Se Se W Se Se W Se Se W Se Se W Se Se W Se Se W Se Se W Se Se W Se Se W Se Se W Se Se W Se P Os P P Os P P Os P P Os P P Os P P Os P P Os P P Os P P Os P P Os P P Os P P Os P P Os P P Os P P Os P P Os P", "substrate_atoms": 36, "positions_from_the_learned_potential_A": [[-1.64, 0.95, 6.58], [-3.3, 1.9, 8.24], [-1.65, 0.95, 9.9], [-3.3, 1.9, 13.22], [-1.65, 0.95, 14.88], [-3.3, 1.9, 16.55], [-1.65, 0.95, 19.76], [-3.3, 1.9, 21.42], [-1.65, 0.95, 23.09], [-1.64, 2.86, 26.28], [-0.0, 1.91, 27.95], [-1.65, 2.87, 29.63], [-3.29, 3.8, 6.58], [-4.95, -0.96, 8.24], [-3.3, 3.8, 9.9], [-0.0, 1.9, 13.22], [-3.3, -1.9, 14.88], [-0.0, 1.9, 16.55], [-3.3, -1.9, 19.76], [-0.0, 1.9, 21.42], [-3.3, -1.9, 23.09], [-3.3, 0.0, 26.29], [-1.64, 4.77, 27.95], [-3.3, 0.01, 29.58], [-4.94, 0.95, 6.58], [-1.65, 4.76, 8.24], [-4.95, 0.95, 9.9], [-1.65, 4.76, 13.22], [-0.0, 3.81, 14.88], [-1.65, 4.76, 16.55], [-0.0, 3.81, 19.76], [-1.65, 4.76, 21.42], [-0.0, 3.81, 23.09], [-4.94, -2.85, 26.29], [-3.29, 1.92, 27.94], [-4.94, 2.86, 29.62], [-4.3, 1.88, 54.86], [-1.42, -0.25, 53.88], [-1.04, 1.95, 53.27], [-1.05, 4.83, 51.81], [-1.45, 2.65, 51.03], [-1.85, 0.49, 50.28], [-4.32, 1.91, 48.84], [-1.45, -0.21, 48.08], [-1.05, 1.97, 47.31], [-1.05, 4.82, 45.87], [-1.45, 2.65, 45.11], [-1.84, 0.48, 44.34], [-4.32, 1.91, 42.9], [-1.45, -0.21, 42.14], [-1.05, 1.97, 41.37], [-1.05, 4.82, 39.93], [-1.45, 2.65, 39.17], [-1.84, 0.48, 38.4], [-4.32, 1.91, 36.96], [-1.45, -0.21, 36.21], [-1.05, 1.96, 35.44], [-1.04, 4.8, 33.98], [-1.42, 2.6, 33.34], [-1.84, 0.45, 32.44], [-1.83, 3.31, 54.86], [-3.9, -1.68, 53.88], [-3.52, 0.52, 53.27], [-3.53, 3.4, 51.81], [-3.92, 1.22, 51.03], [-4.32, -0.94, 50.28], [-1.84, 3.33, 48.84], [-3.92, -1.63, 48.08], [-3.53, 0.54, 47.31], [-3.53, 3.4, 45.87], [-3.93, 1.22, 45.11], [-4.32, -0.95, 44.34], [-1.84, 3.33, 42.9], [-3.92, -1.63, 42.14], [-3.53, 0.54, 41.37], [-3.53, 3.4, 39.93], [-3.93, 1.22, 39.17], [-4.32, -0.95, 38.4], [-1.85, 3.34, 36.96], [-3.92, -1.64, 36.21], [-3.53, 0.53, 35.45], [-3.51, 3.36, 33.99], [-3.9, 1.17, 33.36], [-4.29, -0.99, 32.46]], "relaxed_positions_A": [[-1.64, 0.95, 6.58], [-3.3, 1.9, 8.24], [-1.65, 0.95, 9.9], [-3.3, 1.9, 13.22], [-1.65, 0.95, 14.88], [-3.3, 1.9, 16.55], [-1.65, 0.95, 19.76], [-3.3, 1.9, 21.42], [-1.65, 0.95, 23.09], [-1.62, 2.9, 26.31], [0.01, 1.94, 27.98], [-1.63, 2.9, 29.66], [-3.29, 3.8, 6.58], [-4.95, -0.96, 8.24], [-3.3, 3.8, 9.9], [0.0, 1.9, 13.22], [-3.3, -1.9, 14.88], [0.0, 1.9, 16.55], [-3.3, -1.9, 19.76], [0.0, 1.9, 21.42], [-3.3, -1.9, 23.09], [-3.28, 0.03, 26.31], [-1.62, 4.8, 27.97], [-3.28, 0.05, 29.61], [-4.94, 0.95, 6.58], [-1.65, 4.76, 8.24], [-4.95, 0.95, 9.9], [-1.65, 4.76, 13.22], [0.0, 3.81, 14.88], [-1.65, 4.76, 16.55], [0.0, 3.81, 19.76], [-1.65, 4.76, 21.42], [0.0, 3.81, 23.09], [-4.93, -2.82, 26.31], [-3.27, 1.95, 27.96], [-4.92, 2.88, 29.64], [-4.32, 1.85, 55.01], [-1.44, -0.28, 54.03], [-1.06, 1.92, 53.42], [-1.07, 4.8, 51.96], [-1.46, 2.62, 51.18], [-1.86, 0.46, 50.43], [-4.33, 1.88, 48.99], [-1.47, -0.24, 48.23], [-1.07, 1.94, 47.46], [-1.07, 4.79, 46.02], [-1.47, 2.62, 45.26], [-1.86, 0.45, 44.49], [-4.33, 1.88, 43.05], [-1.47, -0.24, 42.29], [-1.07, 1.94, 41.52], [-1.07, 4.79, 40.08], [-1.47, 2.62, 39.32], [-1.86, 0.45, 38.55], [-4.34, 1.88, 37.11], [-1.47, -0.24, 36.35], [-1.07, 1.93, 35.56], [-1.07, 4.78, 34.12], [-1.43, 2.55, 33.47], [-1.85, 0.38, 32.54], [-1.84, 3.28, 55.01], [-3.91, -1.71, 54.03], [-3.54, 0.49, 53.42], [-3.54, 3.37, 51.96], [-3.94, 1.19, 51.18], [-4.34, -0.97, 50.43], [-1.86, 3.3, 48.99], [-3.94, -1.67, 48.23], [-3.55, 0.51, 47.46], [-3.55, 3.37, 46.02], [-3.94, 1.19, 45.26], [-4.33, -0.98, 44.49], [-1.86, 3.3, 43.05], [-3.94, -1.67, 42.29], [-3.55, 0.51, 41.52], [-3.55, 3.37, 40.08], [-3.94, 1.19, 39.32], [-4.33, -0.98, 38.55], [-1.86, 3.3, 37.1], [-3.94, -1.66, 36.35], [-3.55, 0.51, 35.57], [-3.54, 3.36, 34.12], [-3.92, 1.14, 33.49], [-4.3, -1.03, 32.53]], "largest_force_eV_per_A": 0.033}, "notes_on_the_results": {"warnings": ["The joined cell has rearranged, moving an atom of W in WSe₂ by 2.0 Å, and another search could end elsewhere.", "Alone, the slab of WSe₂ has rearranged, moving an atom of Se by 1.9 Å, much as in the joined cell. Its bare levels are that slab's, and the work is measured against it."]}, "run_times": ["structure search with the learned potential PET-MAD and D3 (84 atoms): 96 s on 16 vCPUs (AMD EPYC).", "r²SCAN+rVV10 potentials and edges of a bulk crystal in our DFT code, 2 runs (6 atoms): 6 to 11 s each on 16 vCPUs (AMD EPYC).", "HSE06 band edges of a bulk crystal in our DFT code, 2 runs (6 atoms): 7 to 15 s each on 16 vCPUs (AMD EPYC).", "r²SCAN+rVV10 relaxation of a slab in our DFT code, 3 runs (36 to 84 atoms): 50 to 720 s each on 16 vCPUs (AMD EPYC, Intel Xeon).", "r²SCAN+rVV10 single point of a slab in our DFT code, 3 runs (36 to 84 atoms): 17 to 85 s each on 16 vCPUs (AMD EPYC)."]}